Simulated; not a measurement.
{"property": "segregation of a dopant, solute or vacancy to a planar fault", "host": "ZnTe", "host_structure": "zinc-blende", "fault": "coherent twin boundary on (1 1 1)", "guest": "Se on a site of Te, neutral", "series": ["Guests on sites of Te at the coherent twin boundary on (1 1 1) in zinc-blende ZnTe"], "definition": "A segregation energy is that of the cell with the guest at a site, less that with it at the reference, 8.4 Å from the fault's middle. A negative one means that the fault binds the guest. The twin is a rotated one, which keeps the crystal's polarity. The record is for this charge alone, which needn't be the stable one.", "method": "r²SCAN, with plane waves and PAW, in a fixed periodic cell of 240 sites, in which the faults lie 18 Å apart and the guest 15.0 Å from its images. The learned potential PET-MAD, which knows no charge, relaxed 20 starts, with the guest or its neighbours pushed off each site. r²SCAN relaxed every atom, from each ideal site, shaken and without symmetry. The plane waves faded out smoothly about a cutoff of 450 eV, with Gaussian smearing of 0.01 eV, and energies are taken to zero width. The k-mesh was 2×2×1, shifted off Γ. The DFT code's search for lower electronic states ran on each final structure, and included magnetic ones. HSE06 and PBEsol repeated the main sites as single points on r²SCAN's structures, at 300 and 300 eV. The structures were scaled by 0.992 for PBEsol, which brings the pure host to that functional's own volume. There is no spin–orbit coupling, and no vibration or temperature. Neighbours are listed out to 3.23 Å, or to 1.22 times the nearest one's distance if that is more.", "known_errors": "No segregation energy has been checked against a measurement. Wider or longer cells moved ten guests' energies by 0.003 eV (3%) on average, and at most by 0.019. A search with about three times the starts, and harder shakes, changed one of 32 cases drawn at random by over 0.01 eV: an interstitial H, by 0.08. None of those guests had a lone pair.", "segregation_energy_on_the_site_nearest_the_fault's_middle_eV": {"r2SCAN": 0.007, "HSE06": 0.004, "PBEsol": 0.005}, "agreement": "Every method is within 0.01 of zero.", "lowest_site_near_the_fault": {"height_ang": 4.86, "segregation_energy_eV": {"r2SCAN": 0.001, "HSE06": 0.001, "PBEsol": 0.001}}, "sites": [{"height_ang": 1.33, "segregation_energy_eV": {"r2SCAN": 0.007, "HSE06": 0.004, "PBEsol": 0.005}, "r2SCAN": {"without_the_guest": {"stacking": "hexagonal", "neighbours_ang": "3 Zn at 2.649, 1 Zn at 2.657", "bader_charge_e": -0.61}, "neighbours_ang": "3 Zn at 2.507, 1 Zn at 2.514", "move_off_the_site_ang": 0.0, "bader_charge_e": -0.84, "gap_on_a_mesh_that_misses_the_band_edges_eV": 2.36}}, {"height_ang": -2.22, "segregation_energy_eV": {"r2SCAN": 0.004, "HSE06": 0.004, "PBEsol": 0.005}, "r2SCAN": {"without_the_guest": {"stacking": "cubic", "neighbours_ang": "4 Zn at 2.648", "bader_charge_e": -0.61}, "neighbours_ang": "4 Zn at 2.507", "move_off_the_site_ang": 0.0, "bader_charge_e": -0.84, "gap_on_a_mesh_that_misses_the_band_edges_eV": 2.36}}, {"height_ang": 4.86, "segregation_energy_eV": {"r2SCAN": 0.001, "HSE06": 0.001, "PBEsol": 0.001}, "r2SCAN": {"without_the_guest": {"stacking": "cubic", "neighbours_ang": "4 Zn at 2.647", "bader_charge_e": -0.61}, "neighbours_ang": "4 Zn at 2.506", "move_off_the_site_ang": 0.0, "bader_charge_e": -0.83, "gap_on_a_mesh_that_misses_the_band_edges_eV": 2.35}}, {"height_ang": -5.75, "segregation_energy_eV": {"r2SCAN": 0.0}, "r2SCAN": {"without_the_guest": {"stacking": "cubic", "neighbours_ang": "4 Zn at 2.648", "bader_charge_e": -0.61}, "neighbours_ang": "4 Zn at 2.506", "move_off_the_site_ang": 0.0, "bader_charge_e": -0.83, "gap_on_a_mesh_that_misses_the_band_edges_eV": 2.35}}, {"height_ang": 8.39, "role": "the reference", "stands_at_eV": 0.0, "r2SCAN": {"without_the_guest": {"stacking": "cubic", "neighbours_ang": "4 Zn at 2.648", "bader_charge_e": -0.61}, "neighbours_ang": "4 Zn at 2.506", "move_off_the_site_ang": 0.0, "bader_charge_e": -0.83, "gap_on_a_mesh_that_misses_the_band_edges_eV": 2.36}}], "change_in_the_fault's_energy_for_each_percent_of_those_sites_mJ_per_m2": {"about": "It's an estimate for dilute guests spread at random, with no segregation. One part sums the energies on the 3 atomic planes of Te nearest the fault, and is uncertain by about 0.1, from the reference alone. The other is from the fault's own stress, as each per cent changes the lattice by −0.073%, taken as alike along all axes.", "r2SCAN": 0.0, "its_parts": {"from_the_sites": 0.1, "from_the_lattice": -0.1}}, "relaxation_volume_at_the_reference_from_the_cell's_pressure_r2SCAN_ang3": -12.5, "clean_fault_r2SCAN": {"energy_mJ_per_m2": 10.8, "expansion_along_the_normal_ang": 0.017, "volume_for_each_site_ang3": 28.6}, "perfect_crystal_r2SCAN": {"space_group": "F-43m (216)", "unstrained_cell_to_which_the_indices_refer": {"a_ang": 6.114, "b_ang": 6.114, "c_ang": 6.114, "alpha": 90.0, "beta": 90.0, "gamma": 90.0}, "bulk_modulus_at_fixed_shape_and_sites_GPa": 50, "unstrained_gap_eV": 1.8}, "structures_r2SCAN": {"about": "The atoms are those nearest the guest, in Å from it, with z along the fault's normal.", "cell_ang": [[12.97, -7.488, 0.0], [0.0, 14.977, 0.0], [0.0, 0.0, 35.335]], "at_a_height_of_1.33_ang": ["Se 0.000 0.000 0.000", "Zn 2.048 1.182 0.835", "Zn -2.047 1.182 0.835", "Zn 0.000 -2.364 0.835", "Zn 0.000 0.000 -2.514", "Te 2.141 1.236 3.493", "Te 0.000 -2.472 3.493", "Te -2.141 1.236 3.493", "Te 2.140 3.712 0.000", "Te 4.284 -0.003 0.000", "Te -2.145 -3.709 0.000", "Te 2.145 -3.709 0.000", "Te -4.284 -0.003 0.000", "Te -2.139 3.712 0.000", "Te 2.142 1.236 -3.506", "Te 0.000 -2.473 -3.506", "Te -2.141 1.236 -3.506"], "at_the_reference": ["Se 0.000 0.000 0.000", "Zn 0.000 0.000 -2.504", "Zn 2.048 1.182 0.833", "Zn 0.000 -2.365 0.833", "Zn -2.047 1.182 0.833", "Te 0.000 -2.472 3.492", "Te 2.141 1.236 3.492", "Te -2.140 -1.236 -3.493", "Te 2.140 -1.236 -3.493", "Te 0.000 2.472 -3.493", "Te -2.141 1.236 3.492", "Te -4.284 0.000 0.001", "Te 2.142 3.711 0.000", "Te 4.285 0.000 0.001", "Te -2.143 -3.710 0.001", "Te 2.143 -3.710 0.001", "Te -2.142 3.711 0.001"]}, "run_times": ["r²SCAN relaxation of the perfect crystal, in the DFT code (2 atoms): 9 s on 8 vCPUs (AMD EPYC).", "r²SCAN relaxation of a fault, with single points of it and of the perfect crystal, in the DFT code (20 atoms): 104 s on 16 vCPUs (Intel Xeon).", "a search of a guest's sites and forms on the learned potential PET-MAD (240 atoms): 114 s on 16 vCPUs (AMD EPYC).", "r²SCAN runs of the wide cell without a guest, in the DFT code, 2 runs (240 atoms): 89 to 395 s each on 16 vCPUs (AMD EPYC).", "r²SCAN relaxation and single point of a guest at one site, in the DFT code, 4 runs (240 atoms): 685 to 1,691 s each on 32 vCPUs (AMD EPYC, AMD EPYC 9755, Intel Xeon).", "r²SCAN relaxation and single point of a guest at one site, in the DFT code (240 atoms): 34 s on one H100.", "HSE06 single points on r²SCAN's structures, in the DFT code (240 atoms): 173 s on one H100.", "PBEsol search for the perfect crystal's volume, in the DFT code (2 atoms): 5 s on 8 vCPUs (AMD EPYC).", "PBEsol single points on r²SCAN's structures, in the DFT code, 4 runs (240 atoms): 427 to 691 s each on 16 vCPUs (AMD EPYC 9755, Intel Xeon 6975P-C, Intel Xeon Platinum 8488C)."]}